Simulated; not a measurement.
{"formula": "Hf2In", "space_group": "P6_3/mmc", "property": "Bader charges", "method": {"name": "r²SCAN, with Bader's analysis of the density", "program": "our DFT code", "known_error": "In our tests on over 100 crystals, our DFT code's and VASP's mean charges of an element differed by 0.01 e in the median, and by about 0.3 e at most, in perchlorates, where our DFT code's match a calculation with all the electrons."}, "notes": ["Sites are numbered by element in the order of the structure's list, and are given only where an element's atoms differ by 0.05 e or more.", "A Bader charge is not an oxidation state: in a salt it's usually smaller, and in an alloy it also counts how the atoms share the space.", "Our own script averages the atoms' charges, and gives any maximum of the density on a bond between two like atoms of a non-metal or metalloid to those atoms.", "Electrons between the atoms, as in an electride, count as an atom's unless the density has a maximum there.", "The values leave out spin–orbit coupling."], "values": {"mean_charges_e": {"Hf": 0.66, "In": -1.32}, "charges_of_unlike_sites_e": {"Hf1": 0.55, "Hf2": 0.76}, "mean_basin_volumes_Å3": {"Hf": 19.3, "In": 26.1}}, "structure": {"cell": {"a": 4.99, "c": 5.999}, "sites": [["Hf", "2a", 0, 0, 0], ["Hf", "2c", "1/3", "2/3", 0.25], ["In", "2d", "1/3", "2/3", 0.75]], "relaxed_in": "r²SCAN", "starting_structure": "a guess, made by putting other elements into a known structure and scaling its cell"}, "ground_state": {"method": "r²SCAN", "program": "our DFT code", "energy_above_hull_meV_per_atom": 45, "magnetic_order": "none"}, "notes_on_the_results": {"notes": ["The remaining notes are on the crystal's structure and ground state.", "The crystal lies 45 meV per atom above another structure of this formula, one built by analogy with a form of Hf₂Tl, in space group I4/mmm."]}, "run_times": {"this_property": ["Our DFT code, r²SCAN single point with Bader charges (6 atoms, 900 k-points): 34 s on 4 vCPUs (Intel Xeon)."]}}